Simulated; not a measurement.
{"title": "Sb dissolved in TaB₂", "series": ["Guests in TaB₂, between the sites", "Guests in TaB₂, on the B site", "Guests in TaB₂, on the Ta site", "Sb in conducting borides, oxides and phosphides, between the sites", "Sb in conducting borides, oxides and phosphides, on a metal's site", "Sb in conducting borides, oxides and phosphides, on a non-metal's site"], "method": "Plane-wave PAW DFT in our DFT code, in a neutral periodic cell of the ideal crystal, of fixed size, at 0 K, with no zero-point energy or spin–orbit coupling. The learned potential PET-OMat-S 1.0 proposed starting structures, and gives none of the values. r²SCAN relaxed them with quicker settings: a 2×2×2 k-mesh, a smearing of 0.2 eV, coarser grids, larger cores for a host's late metals, and plane waves that fade out around 390 eV. r²SCAN's energies are single points at those structures, on a 6×6×5 mesh (interpolated from a coarser one) with that cutoff at 390 eV and a search for lower electronic and magnetic states, and are extrapolated from a smearing of 0.1 eV to none. PBEsol, RPBE and optB86b-vdW gave single points on the coarse mesh, with spin only where r²SCAN has moments and with those structures stretched to each one's own lattice, and take r²SCAN's correction for the mesh. Tantalum has 13 valence electrons.", "definitions": "A solution energy is that of putting one guest atom in the crystal, and is positive where that costs energy. The guest comes from rhombohedral Sb. A removed host atom joins its own pure element (body-centred cubic Ta; α-rhombohedral B), so energies for different sites aren't for one equilibrium. A relaxation volume is by how much the defect would swell the crystal at a fixed shape (which the bulk modulus also assumes), from the cell's pressure. The strain energy is roughly what that swelling would take off the solution energy, and hasn't been taken off.", "known_errors": "These solution energies haven't been checked against measurements. In tests, a final mesh 1.6 times as dense moved 9 solution energies by 0.03 eV on average (0.9% of their size, and 0.06 eV at most). Cells of twice the size moved 15 solution energies by 0.05 eV on average (1.4% of their size, and 0.19 eV at most). VASP in our DFT code's place moved 9 solution energies by 0.01 eV on average (0.3% of their size, and 0.03 eV at most).", "host": {"name": "TaB₂", "structure": "AlB₂ type", "space_group": "P6/mmm (191)", "r²SCAN lattice constants, Å": [3.09, 3.09, 3.304], "r²SCAN bulk modulus, GPa": 315, "supercell": "192 sites, at least 12.36 Å from their images", "formation energy, eV per atom": {"r²SCAN": -0.68, "PBEsol": -0.71, "RPBE": -0.63, "optB86b-vdW": -0.66}, "r²SCAN mean Bader charges, e": {"Ta": 1.53, "B": -0.76}}, "sites": {"on the Ta site": {"solution energy, eV": {"against pure Ta": {"r²SCAN": 7.81, "PBEsol": 7.27, "RPBE": 7.05, "optB86b-vdW": 7.19}}, "agreement": "r²SCAN, PBEsol, RPBE and optB86b-vdW put it from 7.05 to 7.81 eV, a spread of 10% of r²SCAN's value.", "in r²SCAN": {"guest's nearest atoms' distances, Å": {"B": [2.48, 2.48, 2.48, 2.48, 2.48, 2.48, 2.48, 2.48, 2.49, 2.49, 2.49, 2.49], "Ta": [3.12, 3.12, 3.12, 3.13, 3.13, 3.13]}, "guest's Bader charge, e": 1.14, "guest's Bader volume, Å³": 13.1, "guest's moment, μB": 0.0, "relaxation volume, Å³": 8.2, "those distances in the perfect crystal, Å": {"B": [2.43, 2.43, 2.43, 2.43, 2.43, 2.43, 2.43, 2.43, 2.43, 2.43, 2.43, 2.43], "Ta": [3.09, 3.09, 3.09, 3.09, 3.09, 3.09]}, "guest's distance from the site, Å": 0.01, "largest move of a host atom, Å": 0.08, "strain energy of the fixed cell, eV": 0.04, "atoms around the guest (x y z from it, Å)": "B 0.01 -1.80 1.71; B 0.01 -1.80 -1.71; B 0.01 1.80 -1.71; B -1.56 -0.90 1.71; B -1.56 -0.90 -1.71; B -1.56 0.90 -1.71; B 0.01 1.80 1.71; B -1.56 0.90 1.71; B 1.57 -0.90 1.71; B 1.57 -0.90 -1.71; B 1.57 0.90 -1.71; B 1.57 0.90 1.71; Ta -3.12 0.00 -0.01; Ta -1.56 -2.70 0.00; Ta -1.56 2.71 0.00; Ta 1.57 -2.70 -0.01; Ta 3.13 0.00 0.01; Ta 1.57 2.71 0.00; Ta 0.01 0.00 -3.39; Ta 0.01 0.00 3.39"}}, "on the B site": {"solution energy, eV": {"against pure B": {"r²SCAN": 10.61, "PBEsol": 10.49, "RPBE": 10.2, "optB86b-vdW": 10.29}}, "agreement": "r²SCAN, PBEsol, RPBE and optB86b-vdW put it from 10.20 to 10.61 eV, a spread of 4% of r²SCAN's value.", "in r²SCAN": {"guest's nearest atoms' distances, Å": {"B": [2.1, 2.1, 2.11], "Ta": [2.67, 2.67, 2.67, 2.67, 2.67, 2.68]}, "guest's Bader charge, e": -0.58, "guest's Bader volume, Å³": 16.6, "guest's moment, μB": 0.0, "relaxation volume, Å³": 23.1, "those distances in the perfect crystal, Å": {"B": [1.78, 1.78, 1.78]}, "guest's distance from the site, Å": 0.0, "largest move of a host atom, Å": 0.32, "strain energy of the fixed cell, eV": 0.3, "atoms around the guest (x y z from it, Å)": "B 1.82 1.04 -0.01; B -1.82 1.04 0.00; B 0.00 -2.11 0.00; Ta 1.66 -0.97 1.86; Ta -1.66 -0.96 -1.86; Ta 1.66 -0.96 -1.86; Ta -1.66 -0.97 1.86; Ta 0.00 1.92 1.86; Ta 0.00 1.92 -1.87; B 1.56 2.71 0.00; B -1.57 2.71 0.00; B 1.57 -2.71 0.00; B -1.57 -2.71 0.00; B 3.14 0.00 0.00; B -3.14 0.00 0.00; B 0.00 0.00 3.33; B 0.00 0.00 -3.33"}}, "added, as an interstitial": {"solution energy, eV": {"r²SCAN": 14.41, "PBEsol": 14.38, "RPBE": 13.65, "optB86b-vdW": 13.94}, "agreement": "r²SCAN, PBEsol, RPBE and optB86b-vdW put it from 13.65 to 14.41 eV, a spread of 5% of r²SCAN's value.", "in r²SCAN": {"form": "The guest lies off the sites, 0.89 Å from the nearest. Empty or shared sites: B (0.9 Å from the guest), B (0.9 Å from the guest), B (3.1 Å from the guest), B (3.1 Å from the guest). An atom of B (3.2 Å from the guest) lies off the sites, 1.57 Å from an atom of B. An atom of B (3.2 Å from the guest) lies off the sites, 1.57 Å from an atom of B. An atom of B (3.2 Å from the guest) lies off the sites, 1.57 Å from an atom of B. An atom of B (3.2 Å from the guest) lies off the sites, 1.57 Å from an atom of B.", "guest's nearest atoms' distances, Å": {"B": [2.39, 2.4, 2.51, 2.53], "Ta": [2.57, 2.57, 2.6, 2.6]}, "guest's Bader charge, e": -0.14, "guest's Bader volume, Å³": 16.6, "guest's moment, μB": 0.0, "relaxation volume, Å³": 35.8, "atoms around the guest (x y z from it, Å)": "B -0.67 -2.29 0.00; B 2.33 -0.54 0.00; B -2.43 0.63 0.00; B 0.69 2.43 0.00; Ta 0.73 -1.21 -2.14; Ta 0.73 -1.21 2.14; Ta -0.89 1.58 -1.87; Ta -0.89 1.58 1.87; B 0.74 -2.96 -0.78; B 0.74 -2.96 0.78; Ta -2.41 -1.17 -1.68; Ta -2.41 -1.17 1.68; B 2.23 -2.11 0.78; B 2.23 -2.11 -0.78; Ta 2.25 1.51 -1.68; Ta 2.25 1.51 1.68; B -2.38 2.40 0.00; B -0.86 3.28 0.00", "strain energy of the fixed cell, eV": 0.72}}}, "notes_on_the_results": {"doubts": ["In r²SCAN this ideal crystal would gain by forming vacancies at any chemical potentials, so a real one probably differs from it, and nothing is given for an equilibrium."]}, "run_times": ["r²SCAN relaxation of the perfect supercell, in our DFT code (192 atoms): 106 s on 16 vCPUs (AMD EPYC).", "r²SCAN single points at the full cutoff, on the fine mesh with a search for lower electronic states, and on the coarse mesh, in our DFT code (192 atoms): 793 s on 16 vCPUs (AMD EPYC).", "single points in PBEsol, RPBE, optB86b-vdW, in our DFT code (192 atoms): 202 s on 8 vCPUs (AMD EPYC).", "relaxations of a reference crystal or molecule in each functional, in our DFT code, 8 runs (1 to 36 atoms): 5 to 56 s each on 8 vCPUs (AMD EPYC).", "a search for single sites' forms with the learned potential PET-OMat-S 1.0, which only proposes structures, 2 runs (192 atoms): 97 to 141 s each on 4 vCPUs (AMD EPYC).", "r²SCAN relaxations of one site, in our DFT code, 2 runs (192 atoms): 116 to 182 s each on 8 vCPUs (AMD EPYC 9755).", "r²SCAN single points at the full cutoff, on the fine mesh with a search for lower electronic states, and on the coarse mesh, in our DFT code, 11 runs (192 to 193 atoms): 31 to 43 s each on one H100.", "single points in PBEsol, RPBE, optB86b-vdW, in our DFT code, 3 runs (192 to 193 atoms): 12 to 80 s each on one H100.", "a search for forms and paths with the learned potential PET-OMat-S 1.0, which only proposes structures (193 atoms): 6,013 s on 8 vCPUs (Intel Xeon).", "a stretch of the search for the lowest path, which is many r²SCAN relaxations and elastic bands, in our DFT code (193 atoms): 1,249 s on one H100."]}